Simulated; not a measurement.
{"series": "Thermal ALD from IrF6 and AlH3(N(CH3)3)", "what_changes": "the film or its face", "about": "These values are gathered from the members' own records, and the series may have further members that aren't given here. A pair of members is compared in the methods that have both. The methods disagree on it if two put it in opposite orders, each by more than any stated margin, and it's otherwise too close to tell if one is within that margin. Signs are counted likewise. A percentage is null where the mean size is within the margin. Agreement between methods doesn't show that they're right.", "quantities": [{"quantity": "the width of the film's window of self-limited growth up to 400 °C, in K (25 for each temperature in it)", "methods_and_checks": ["Our own mean-field simulations of thermal ALD on one face of the film, every 25 °C from 50 to 650 °C, with rate constants from plane-wave DFT: rev-vdW-DF2's structures and vibrations, and each functional's single points. Doses are 10 Pa of the precursor for 2 s and 100 Pa of each co-reactant for 10 s. optB88-vdW is close kin to rev-vdW-DF2, and RPBE has no dispersion, which can give a molecule a false barrier to landing. The model has only the film's own surface and buries free carbon only where a quantity says so, so it can miss the decomposition that ends a real window. It assumes that by-products never return, so that an uphill cycle can run, that a dose of Si or B limits itself, and that just one layer of a compound film can react in a cycle, and mixes freely. It also assumes that H and a co-reactant's own species don't crowd the precursor's, though in DFT's layers they do. Many windows rest on that, so a note gives rev-vdW-DF2's value with shared crowding where it differs. Each cycle has its own list of steps, whose choice can change a carbon-bearing precursor's growth hundreds of times, and decide whether there is any. A full layer can jam, since a step's products need their whole size in it, which can give a false lack of growth. Growth can be very sensitive to those sizes: making one residue 7% smaller cut one cycle's a hundredfold, and giving fragments that differ only in H their own sizes, in place of one, moved some onsets by over 200 K, in several functionals alike. Growth counts as the film's where it's near its composition, the precursor doesn't go on depositing with its residues, and no one foreign solid stays favoured, with over one atom a nm² of its foreign elements on the face, through all the doses (in unlimited growth, the precursor's) of the last cycle, or of most of the last ones where they swing. One usually is after some dose, so a real film may be impure. Growth doesn't count as self-limited where a longer dose of the precursor, or of a co-reactant with Al or Zn, was found to raise the deposit steeply, to several layers. All four functionals put every checked deposition from a halide, a carbonyl or RuO4 too far uphill, by about half of its enthalpy's mean size, so a lack of growth, or etching, may be false even where they agree. This model missed our pass mark against published processes (70% of each outcome right, and temperatures within 50 K, better than guessing their median and 75% in order). So did an earlier version, whose cases guided its changes. It ran at its own doses, on flat faces, and is fitted to no case, but wasn't built blind to any. Growth counted, self-limited or not, at any temperature that the paper tried, unless one foreign solid stayed favoured. The figures are rev-vdW-DF2's. Its new cases are too few for a pass. Of 6 processes that grew the metal, it grew it in 3, but all of those are just old cases with one more dose. In 6 that grew an oxide or a nitride, it grew no metal, but nothing else either. For 7 precursors, its temperatures of decomposition were a mean 219 K from the published ones (42% of the absolute temperature; +162 K with its sign), or 120 K (23%; +40 K) if their carbon can become graphite, against 85 K for guessing their median. Many of the published ones are only upper bounds, and one is disputed. On the old cases, which are no test of the changes, it grew the metal in 19 of the 24 that did (RPBE in 4, and rev-vdW-DF2 in 2 if every adsorbate crowds every other), and wrongly in 3 of the 11 that didn't. It was off by 78 K (16%; +58 K) in 18 lowest reported temperatures of growth, against 47 K for guessing, and by 267 K (50%; +255 K) in 8 of decomposition, or 126 K (24%; +37 K) with graphite, against 86 K. Temperatures outside 50 to 650 °C count as those ends, and without graphite 9 of the 15 precursors didn't decompose below 650 °C. Most of the processes that grew the metal burn the ligands of Ru, Rh or Ir, and none confirms the model's growth from a chloride, or of a silicide or an aluminide. The model also missed our pass mark on published processes for Co, Cu, Ni, Pt, W and four nitrides, with no silicide or aluminide among them. They were listed beforehand, but the model was then changed after runs on closely related cycles, and a few weren't calculated. In rev-vdW-DF2 it grew the metal in 13 of 15 that did (7 if every adsorbate crowds every other, and 4 in RPBE), though two of those were only a Cu precursor's own decomposition. The count stayed at 13 until more of nitrogen's steps were added, which made it 14, but that came after these results had been seen, so the gain is no test. It grew the metal in just 2 of 12 more that had been set aside as poorer tests. It grew a conducting nitride in 2 of 10 that did, and only from 450 °C. Of 28 that gave an oxide, another nitride or nothing, it wrongly grew the conductor in 11 (4 with that crowding), and nothing in 14. With O₂ or O₃ as the only co-reactant, all 12 processes of Co, Cu, Ni and W really gave oxides, but it gave the metal in 7. It was off by a mean 122 K (23% of the absolute temperature; +89 K with its sign) in 11 lowest reported temperatures of growth, most of all on the nitrides, against 79 K for guessing their median. In 11 temperatures of decomposition, many only bounds and none on Cu or Ni, it was off by 264 K (51%; +264 K), or 135 K (26%; +84 K) with graphite, against 66 K. Those figures count as 650 °C the 2 that didn't grow below that, and the 7 that didn't decompose (1 with graphite)."], "members": [{"member": "Ir(111)", "note": "AlF or AlF3 leaves as fast as its vapour pressure in the model allows at 275 and 350 to 475 °C in rev-vdW-DF2; 425 and 500 to 650 °C in r²SCAN+rVV10; 250, 350 and 400 to 550 °C in optB88-vdW; 150 to 250 °C in RPBE. That rate is an upper bound, and the pressure can be several powers of ten off, so any etching, onset or end of growth there is unsure. Up to 400 °C the film is etched as IrF4 in only some functionals (400 °C in RPBE), so that may be their error.", "rev-vdW-DF2": 0.0, "r²SCAN+rVV10": 0.0, "optB88-vdW": 0.0, "RPBE": 0.0}, {"member": "IrAl(110)", "note": "No calculated solid limits how fast AlHF2 can leave, so that volatility is assumed. AlF or AlF3 leaves as fast as its vapour pressure in the model allows at 375 to 500 °C in rev-vdW-DF2; 500 to 650 °C in r²SCAN+rVV10; 400 to 550 °C in optB88-vdW; 150 to 225 °C in RPBE. That rate is an upper bound, and the pressure can be several powers of ten off, so any etching, onset or end of growth there is unsure. At 350 °C in rev-vdW-DF2, where no growth is given, Ir starts to deposit within 200 more cycles, though perhaps not as the pure film. A functional was run so long at one temperature at most, so growth may start late at others too. In rev-vdW-DF2 at 375 to 400 °C a dose converts or removes nearly all of the main solid in the one layer within reach, so with a deeper reach it might go on. Near or below the simulated amounts of F*, DFT's layers rebuild the face or react, so their saturation is unsure, and a real face may go on reacting.", "rev-vdW-DF2": 0.0, "r²SCAN+rVV10": 0.0, "optB88-vdW": 0.0, "RPBE": 0.0}], "agreement": {"margin": 25.0, "all methods but RPBE": {"on_each_member's_sign": {"agree": 0, "disagree": 0, "too_close_to_tell": 2}, "on_each_pair's_order": {"agree": 0, "disagree": 0, "too_close_to_tell": 1}}, "all methods": {"on_each_member's_sign": {"agree": 0, "disagree": 0, "too_close_to_tell": 2}, "on_each_pair's_order": {"agree": 0, "disagree": 0, "too_close_to_tell": 1}}, "r²SCAN+rVV10 against rev-vdW-DF2": {"on_each_member's_sign": {"agree": 0, "disagree": 0, "too_close_to_tell": 2}, "on_each_pair's_order": {"agree": 0, "disagree": 0, "too_close_to_tell": 1}, "mean_difference": 0.0, "mean_absolute_difference_as_percent_of_the_mean_size": null, "mean_absolute_difference_in_changes_between_members_as_percent_of_their_mean_size": null}, "optB88-vdW against rev-vdW-DF2": {"on_each_member's_sign": {"agree": 0, "disagree": 0, "too_close_to_tell": 2}, "on_each_pair's_order": {"agree": 0, "disagree": 0, "too_close_to_tell": 1}, "mean_difference": 0.0, "mean_absolute_difference_as_percent_of_the_mean_size": null, "mean_absolute_difference_in_changes_between_members_as_percent_of_their_mean_size": null}, "RPBE against rev-vdW-DF2": {"on_each_member's_sign": {"agree": 0, "disagree": 0, "too_close_to_tell": 2}, "on_each_pair's_order": {"agree": 0, "disagree": 0, "too_close_to_tell": 1}, "mean_difference": 0.0, "mean_absolute_difference_as_percent_of_the_mean_size": null, "mean_absolute_difference_in_changes_between_members_as_percent_of_their_mean_size": null}}}]}